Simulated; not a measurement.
{"series": "Adsorption of compounds of Ta on amorphous Si₃N₄ with 4.3 NH₂ and 4.3 NH per nm²", "what_changes": "the ligands", "about": "These values are gathered from the members' own records, and the series may have further members that aren't given here. A pair of members is compared in the methods that have both. The methods disagree on it if two put it in opposite orders, each by more than any stated margin, and it's otherwise too close to tell if one is within that margin. Signs are counted likewise. A percentage is null where the mean size is within the margin. Agreement between methods doesn't show that they're right.", "quantities": [{"quantity": "adsorption energy, in eV", "methods_and_checks": ["Plane-wave PAW DFT, with one adsorbate in a periodic slab's cell. A learned potential proposed the poses, r²SCAN+rVV10 relaxed the best, and the other functionals took its lowest structure, which they relaxed again on metals and left as it was elsewhere, so another form may be lower in them. Each value is for the lowest structure found in which the adsorbate stays whole, counted from the clean slab and the free adsorbate, and is negative for binding. A member that reacted in every start, or in effect in its lowest structure, is missing. Reactions weren't searched for and no barrier was calculated, so a member with no remark on a lower product may be only metastable too. Members can also differ in their cell, as each one's coverage shows, and unlike surfaces in their slab's thickness and in how fully they're ended."], "members": [{"member": "TaCl5", "note": "0.9 per nm²; Ta bonded to the surface's N at 2.02 Å, hydrogen-bonded, with 1 N–H bond of the slab opened; counted from a metastable form of the clean slab; its class is unchecked against measurements", "r²SCAN+rVV10": -1.99, "rev-vdW-DF2": -1.79, "RPBE-D3": -1.93, "HSE06-D3": -2.29, "ωB97M-V": -2.1}, {"member": "Ta(NMe2)5", "note": "0.9 per nm²; hydrogen-bonded; counted from a metastable form of the clean slab; its class is unchecked against measurements", "r²SCAN+rVV10": -1.05, "rev-vdW-DF2": -0.87, "RPBE-D3": -1.04, "HSE06-D3": -1.15, "ωB97M-V": -1.21}, {"member": "Ta(NtBu)(NEt2)3", "note": "0.4 per nm²; no bond to the surface; counted from a metastable form of the clean slab; its class is unchecked against measurements", "r²SCAN+rVV10": -1.22, "rev-vdW-DF2": -1.03, "RPBE-D3": -1.24, "HSE06-D3": -1.36, "ωB97M-V": -1.38}], "agreement": {"margin": 0.05, "all methods": {"on_each_member's_sign": {"agree": 3, "disagree": 0}, "on_each_pair's_order": {"agree": 3, "disagree": 0}}, "rev-vdW-DF2 against r²SCAN+rVV10": {"on_each_member's_sign": {"agree": 3, "disagree": 0}, "on_each_pair's_order": {"agree": 3, "disagree": 0}, "mean_difference": 0.19, "mean_absolute_difference_as_percent_of_the_mean_size": 13.4, "mean_absolute_difference_in_changes_between_members_as_percent_of_their_mean_size": 2.1}, "RPBE-D3 against r²SCAN+rVV10": {"on_each_member's_sign": {"agree": 3, "disagree": 0}, "on_each_pair's_order": {"agree": 3, "disagree": 0}, "mean_difference": 0.0167, "mean_absolute_difference_as_percent_of_the_mean_size": 2.1, "mean_absolute_difference_in_changes_between_members_as_percent_of_their_mean_size": 8.5}, "HSE06-D3 against r²SCAN+rVV10": {"on_each_member's_sign": {"agree": 3, "disagree": 0}, "on_each_pair's_order": {"agree": 3, "disagree": 0}, "mean_difference": -0.18, "mean_absolute_difference_as_percent_of_the_mean_size": 12.7, "mean_absolute_difference_in_changes_between_members_as_percent_of_their_mean_size": 21.3}, "ωB97M-V against r²SCAN+rVV10": {"on_each_member's_sign": {"agree": 3, "disagree": 0}, "on_each_pair's_order": {"agree": 3, "disagree": 0}, "mean_difference": -0.143, "mean_absolute_difference_as_percent_of_the_mean_size": 10.1, "mean_absolute_difference_in_changes_between_members_as_percent_of_their_mean_size": 5.3}}}]}